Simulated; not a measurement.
{"material": "P4₂/mnm RuO₂(100) on P4/nmm WO₃(001)", "family": "metals on semiconductors and insulators", "design": {"substrate": "WO3", "film": "RuO2", "fit": 1}, "method": "One abrupt interface between two stoichiometric slabs in vacuum, at 0 K, with the film strained to the substrate. Indices are on the axes of each space group's standard setting. Each crystal was relaxed beforehand in r²SCAN+rVV10 in VASP. The learned potential PET-MAD ranked its faces and endings, and with D3 chose the arrangement, and but for magnetic metals and some other magnets set the film's thinning and inner displacements and each slab's far face, which DFT holds as they are. r²SCAN+rVV10 in our DFT code (PAW, 480 eV, dipole correction) relaxed up to 6 Å on each side of the interface, and the same atoms of each slab alone, for up to three pairs of endings. The values are those of the pair with the highest work of separation less the cost of its two cuts, which is the potential's less what the bare slabs gain in DFT. Band edges are those of the unstrained bulk crystals in HSE06, plus any spin–orbit shift from r²SCAN in VASP, lined up by the atoms' potentials in each slab's middle, and followed to the interface along any field there.", "check_against_measurements": {"summary": "The barriers were compared with published measurements on 249 pairs, whatever face was measured and with a pair's two barriers related by its measured gap, and were 0.45 eV off for electrons and 0.53 for holes (root mean square), with the largest misses on wide gaps. Their differences between two substrates under one metal beat predicting none, though for electrons only narrowly without the gaps of over 5 eV, but those between two metals on one substrate didn't: they were 0.44 eV off against 0.38, though 70% of those measured at 0.2 eV or more had the right sign. The works were compared with those of 62 pairs, mostly from liquid drops on ceramics or glass and then raised by 28% (the median by which the solid metals' calculated surface energies exceed their liquids' measured surface tensions), and were 0.76 J/m² too high on average, most of all on nitrides, SiC and diamond, and their differences were worse than predicting none (1.04 against 0.54 J/m²). The dipole is unchecked. Where two metals' barriers were calculated to differ by 0.65 eV or more, the measured difference was typically a third of that, so a ranking of metals is the calculation's, and may not hold in real contacts. The 25 electron barriers that were calculated at 0.6 eV or less, with 1.5 eV or more for holes, were 0.5 eV too low on average. About a fifth of the library was added after this comparison: most of its magnets, ordered alloys and semimetals, every crystal of over 24 atoms, and those with Pr, Nd or a noble gas. Eleven electron barriers with those metals, seven of them Cr's, were then 0.77 eV off, or 0.43 without Cr on BN, which was 2.2 eV too low. Three more were stopped unfinished.", "properties": {"electron barrier": {"bar": "missed, with an error in a change of substrate of 0.63 eV, against a bar of 0.40 and 1.31 for predicting no change", "least_change_taken_as_resolved": "0.65 eV"}, "hole barrier": {"bar": "missed, with an error in a change of substrate of 0.80 eV, against a bar of 0.40 and 1.71 for predicting no change", "least_change_taken_as_resolved": "0.8 eV"}}, "failed": {"a barrier's change between two metals on one substrate": "an error of 0.44 eV, against a bar of 0.40 and 0.38 for predicting no change", "work of separation": "an error in a change of 1.04 J/m², against a bar of 0.45 and 0.54 for predicting no change"}}, "known_limit": "Against measurements of liquid metals on crystals with a gap, this method's works of separation did worse than predicting no change. They are those of ideal, clean faces, and can be many times the measured ones, above all on diamond, SiC and nitrides.", "warnings": ["Nothing tests how far the two crystals would react in time, or whether this interface could be grown. Other faces, endings or oxygen contents can give very different values."], "caution": "Some of these results are doubtful; see the notes after them.", "substrate": {"formula": "WO3", "space_group": "P4/nmm", "lattice_lengths_A": [5.302, 5.302, 3.92], "face": "(001)", "cells_in_the_ending": 1, "outer_planes_before_relaxing": "O, WO₄ at 2.0 Å, W at 2.3 Å (the cut goes through a plane of O₂, and leaves it partly filled, with O)", "on_the_relaxed_bare_face": "each element's outermost atom lies at a depth of 0.0 Å for O and 1.7 Å for W", "hse06_gap_eV": 1.66, "r2scan_rvv10_gap_without_spin_orbit_coupling_eV": 0.94, "spin_orbit_coupling_included": true, "bare_ionisation_energy_eV": 8.55, "bare_electron_affinity_eV": 6.88}, "film": {"formula": "RuO2", "space_group": "P4_2/mnm", "lattice_lengths_A": [4.469, 4.469, 3.11], "face": "(100)", "cells_in_the_ending": 1, "outer_planes_before_relaxing": "O, Ru at 0.9 Å, O at 1.7 Å, O at 2.2 Å", "on_the_relaxed_bare_face": "each element's outermost atom lies at a depth of 0.0 Å for O and 0.9 Å for Ru", "note": "The lattice lengths are the unstrained crystal's, and the bare levels the strained film's.", "bare_work_function_eV": 5.78}, "fit": "6 cells of RuO₂(100) on 3 of WO₃(001), with [01-1] along [100], in 84.3 Å² and 252 atoms; the film is strained by +3.9% and −2.7% in the plane and −0.8% along its normal", "values": {"electron_barrier_eV": -0.21, "hole_barrier_eV": 1.88, "work_of_separation_J_per_m2": 0.65, "shortest_distance_across_A": 1.9, "interface_dipole_eV": -0.89}, "standard_errors": {"electron_barrier_eV": 0.21, "hole_barrier_eV": 0.21, "interface_dipole_eV": 0.21}, "definitions": {"electron_barrier_eV": "The substrate's conduction edge less the Fermi level.", "hole_barrier_eV": "The Fermi level less the substrate's valence edge.", "work_of_separation_J_per_m2": "The energy to part the interface into two relaxed slabs, with the film still strained.", "shortest_distance_across_A": "The shortest distance between an atom of the substrate and one of the film.", "interface_dipole_eV": "How far joining raises the film's levels against the substrate's, from where a common vacuum level puts them.", "standard_errors": "Rough allowances for tied endings, a field in a slab, charge in r²SCAN's bands or a semimetal's gap on the k-mesh. They aren't statistical, and leave out the method's own error."}, "search": ["the learned potential PET-MAD, with D3's dispersion, relaxed 32 placings, and has a work of separation of 0.35 J/m² for this one", "WO₃ ends, before relaxing and in one cell of its face, in O, WO₄ at 2.0 Å, W at 2.3 Å (the cut goes through a plane of O₂, and leaves it partly filled, with O)", "RuO₂ ends, before relaxing and in one cell of its face, in O, Ru at 0.9 Å, O at 1.7 Å, O at 2.2 Å"], "other_endings": [], "bonding": "shortest distance across 1.90 Å (O–W, the film's atom first); contacts within 1.17 times their covalent radii and 0.7 Å of both atoms' shortest: O–W 2.4 per nm² at 1.90–2.43 Å, Ru–O 3.6 per nm² at 1.99–2.04 Å", "structure": {"cell_A": [[5.302, 0.0, 0.0], [0.0, 15.907, 0.0], [0.0, 0.0, 51.2]], "symbols": "O W O O O O W O O W O O O O W O O W O O O O W O O W O O O O W O O W O O O O W O O W O O O O W O O W O O O O W O O W O O O O W O O W O O O O W O O W O O O O W O O W O O O O W O O W O O O O W O O W O O O O W O O W O O O O W O O W O O O O W O O W O O O O W O O W O O O O W O O W O O O O W O O Ru O O Ru O O Ru O O Ru O O Ru O O Ru O O Ru O O Ru O O Ru O O Ru O O Ru O O Ru O O Ru O O Ru O O Ru O O Ru O O Ru O O Ru O O Ru O O Ru O O Ru O O Ru O O Ru O O Ru O O Ru O O Ru O O Ru O O Ru O O Ru O O Ru O O Ru O O Ru O O Ru O O Ru O O Ru O O Ru O", "substrate_atoms": 144, "positions_from_the_learned_potential_A": [[5.3, 2.65, 6.7], [0.01, 2.65, 8.39], [3.95, 1.3, 8.67], [1.35, 1.3, 8.66], [1.35, 4.01, 8.65], [3.94, 4.0, 8.65], [2.66, 0.0, 9.08], [5.3, 2.66, 10.71], [2.65, 15.9, 10.8], [0.0, 2.65, 12.47], [3.98, 1.33, 12.72], [1.33, 1.33, 12.72], [1.33, 3.98, 12.72], [3.98, 3.98, 12.72], [2.65, 0.0, 12.98], [0.0, 2.65, 14.63], [2.65, 0.0, 14.73], [0.0, 2.65, 16.39], [3.98, 1.33, 16.64], [1.33, 1.33, 16.64], [1.33, 3.98, 16.64], [3.98, 3.98, 16.64], [2.65, 0.0, 16.9], [0.0, 2.65, 18.55], [2.65, 0.0, 18.65], [0.0, 2.65, 20.31], [3.98, 1.33, 20.56], [1.33, 1.33, 20.56], [1.33, 3.98, 20.56], [3.98, 3.98, 20.56], [2.65, 0.0, 20.82], [0.0, 2.65, 22.47], [2.65, 0.0, 22.57], [0.0, 2.65, 24.23], [3.98, 1.33, 24.48], [1.33, 1.33, 24.48], [1.33, 3.98, 24.48], [3.98, 3.98, 24.48], [2.66, 0.0, 24.73], [5.29, 2.74, 26.37], [2.74, 15.87, 26.49], [0.05, 2.64, 28.09], [4.09, 1.35, 28.62], [1.4, 1.39, 28.15], [1.26, 3.95, 28.73], [3.93, 3.94, 28.32], [2.65, 0.03, 28.71], [2.12, 0.28, 30.31], [5.3, 7.95, 6.7], [0.01, 7.96, 8.39], [3.95, 6.6, 8.67], [1.35, 6.6, 8.66], [1.35, 9.31, 8.65], [3.94, 9.3, 8.65], [2.66, 5.3, 9.08], [5.3, 7.96, 10.71], [2.65, 5.3, 10.8], [0.0, 7.95, 12.47], [3.98, 6.63, 12.72], [1.33, 6.63, 12.72], [1.33, 9.28, 12.72], [3.98, 9.28, 12.72], [2.65, 5.3, 12.98], [0.0, 7.95, 14.63], [2.65, 5.3, 14.73], [0.0, 7.95, 16.39], [3.98, 6.63, 16.64], [1.33, 6.63, 16.64], [1.33, 9.28, 16.64], [3.98, 9.28, 16.64], [2.65, 5.3, 16.9], [0.0, 7.95, 18.55], [2.65, 5.3, 18.65], [0.0, 7.95, 20.31], [3.98, 6.63, 20.56], [1.33, 6.63, 20.56], [1.33, 9.28, 20.56], [3.98, 9.28, 20.56], [2.65, 5.3, 20.82], [0.0, 7.95, 22.47], [2.65, 5.3, 22.57], [0.0, 7.95, 24.23], [3.98, 6.63, 24.48], [1.33, 6.63, 24.48], [1.33, 9.28, 24.48], [3.98, 9.28, 24.48], [2.64, 5.29, 24.75], [0.11, 8.0, 26.49], [2.55, 5.31, 26.51], [0.04, 7.95, 28.2], [3.93, 6.68, 28.35], [1.26, 6.64, 28.76], [1.34, 9.26, 28.58], [4.03, 9.26, 28.7], [2.74, 5.27, 28.76], [3.28, 5.25, 30.42], [5.3, 13.26, 6.7], [0.01, 13.26, 8.39], [3.95, 11.9, 8.67], [1.35, 11.9, 8.66], [1.35, 14.61, 8.65], [3.94, 14.6, 8.65], [2.66, 10.61, 9.08], [5.3, 13.26, 10.71], [2.65, 10.6, 10.8], [0.0, 13.26, 12.47], [3.98, 11.93, 12.72], [1.33, 11.93, 12.72], [1.33, 14.58, 12.72], [3.98, 14.58, 12.72], [2.65, 10.6, 12.98], [0.0, 13.26, 14.63], [2.65, 10.6, 14.73], [0.0, 13.26, 16.39], [3.98, 11.93, 16.64], [1.33, 11.93, 16.64], [1.33, 14.58, 16.64], [3.98, 14.58, 16.64], [2.65, 10.6, 16.9], [0.0, 13.26, 18.55], [2.65, 10.6, 18.65], [0.0, 13.26, 20.31], [3.98, 11.93, 20.56], [1.33, 11.93, 20.56], [1.33, 14.58, 20.56], [3.98, 14.58, 20.56], [2.65, 10.6, 20.82], [0.0, 13.26, 22.47], [2.65, 10.6, 22.57], [0.0, 13.26, 24.23], [3.98, 11.93, 24.48], [1.33, 11.93, 24.48], [1.33, 14.58, 24.48], [3.98, 14.58, 24.48], [2.65, 10.61, 24.81], [5.17, 13.19, 26.51], [2.68, 10.61, 26.57], [0.0, 13.24, 28.22], [3.97, 11.96, 28.74], [1.28, 11.94, 28.62], [1.31, 14.56, 28.41], [4.0, 14.56, 28.75], [2.67, 10.58, 28.89], [2.5, 10.54, 30.63], [0.9, 15.39, 44.5], [2.25, 0.49, 43.6], [2.15, 14.51, 42.75], [1.24, 1.28, 42.22], [4.97, 0.44, 41.36], [3.4, 15.5, 40.49], [0.75, 15.51, 40.0], [2.31, 0.45, 39.13], [2.09, 14.57, 38.24], [1.21, 1.31, 37.81], [4.96, 0.46, 36.92], [3.41, 15.51, 36.06], [0.77, 15.51, 35.57], [2.33, 0.44, 34.7], [2.17, 14.54, 33.85], [1.3, 1.28, 33.31], [4.99, 0.49, 32.48], [3.76, 15.29, 31.59], [2.67, 2.13, 44.5], [4.02, 3.14, 43.6], [3.92, 1.26, 42.75], [3.01, 3.93, 42.22], [1.44, 3.09, 41.36], [5.17, 2.25, 40.49], [2.52, 2.25, 40.0], [4.08, 3.1, 39.13], [3.86, 1.32, 38.24], [2.98, 3.96, 37.81], [1.41, 3.11, 36.91], [5.13, 2.27, 36.06], [2.48, 2.26, 35.54], [4.04, 3.11, 34.67], [3.91, 1.27, 33.82], [2.99, 3.92, 33.22], [1.27, 3.21, 32.49], [0.01, 2.16, 31.56], [0.9, 7.43, 44.5], [2.25, 8.45, 43.6], [2.15, 6.56, 42.75], [1.24, 9.23, 42.22], [4.97, 8.39, 41.36], [3.4, 7.55, 40.49], [0.75, 7.56, 40.0], [2.31, 8.4, 39.13], [2.09, 6.62, 38.24], [1.21, 9.26, 37.81], [4.95, 8.41, 36.92], [3.37, 7.58, 36.07], [0.71, 7.58, 35.53], [2.3, 8.41, 34.69], [2.15, 6.58, 33.89], [1.27, 9.2, 33.26], [4.86, 8.49, 32.48], [3.45, 7.6, 31.61], [4.44, 4.78, 44.5], [0.49, 5.8, 43.6], [0.38, 3.91, 42.75], [4.78, 6.58, 42.22], [3.2, 5.74, 41.36], [1.63, 4.9, 40.49], [4.28, 4.9, 40.0], [0.54, 5.75, 39.13], [0.32, 3.97, 38.24], [4.75, 6.61, 37.81], [3.18, 5.76, 36.92], [1.59, 4.93, 36.06], [4.23, 4.92, 35.53], [0.51, 5.78, 34.68], [0.32, 3.93, 33.91], [4.77, 6.58, 33.24], [3.04, 5.84, 32.37], [1.38, 4.94, 31.81], [2.67, 10.09, 44.5], [4.02, 11.1, 43.6], [3.92, 9.21, 42.75], [3.01, 11.89, 42.22], [1.44, 11.04, 41.36], [5.17, 10.2, 40.49], [2.52, 10.21, 40.0], [4.08, 11.05, 39.13], [3.86, 9.27, 38.24], [2.98, 11.91, 37.81], [1.43, 11.06, 36.92], [5.16, 10.22, 36.07], [2.51, 10.23, 35.55], [4.11, 11.06, 34.68], [3.9, 9.25, 33.88], [3.07, 11.87, 33.28], [1.44, 11.1, 32.34], [5.25, 10.1, 31.59], [4.44, 12.74, 44.5], [0.49, 13.75, 43.6], [0.38, 11.86, 42.75], [4.78, 14.54, 42.22], [3.2, 13.7, 41.36], [1.63, 12.85, 40.49], [4.28, 12.86, 40.0], [0.54, 13.7, 39.13], [0.32, 11.92, 38.24], [4.75, 14.57, 37.81], [3.21, 13.71, 36.92], [1.65, 12.85, 36.07], [4.31, 12.85, 35.56], [0.59, 13.67, 34.7], [0.41, 11.85, 33.82], [4.84, 14.5, 33.38], [3.19, 13.74, 32.5], [1.76, 12.87, 31.61]], "relaxed_positions_A": [[5.3, 2.65, 6.7], [0.01, 2.65, 8.39], [3.95, 1.3, 8.67], [1.35, 1.3, 8.66], [1.35, 4.01, 8.65], [3.94, 4.0, 8.65], [2.66, 0.0, 9.08], [5.3, 2.66, 10.71], [2.65, 15.9, 10.8], [0.0, 2.65, 12.47], [3.98, 1.33, 12.72], [1.33, 1.33, 12.72], [1.33, 3.98, 12.72], [3.98, 3.98, 12.72], [2.65, 0.0, 12.98], [0.0, 2.65, 14.63], [2.65, 0.0, 14.73], [0.0, 2.65, 16.39], [3.98, 1.33, 16.64], [1.33, 1.33, 16.64], [1.33, 3.98, 16.64], [3.98, 3.98, 16.64], [2.65, 0.0, 16.9], [0.0, 2.65, 18.55], [2.65, 0.0, 18.65], [0.0, 2.65, 20.31], [3.98, 1.33, 20.56], [1.33, 1.33, 20.56], [1.33, 3.98, 20.56], [3.98, 3.98, 20.56], [2.65, 0.0, 20.82], [0.0, 2.65, 22.47], [2.65, 0.0, 22.57], [0.0, 2.65, 24.23], [3.98, 1.33, 24.48], [1.33, 1.33, 24.48], [1.33, 3.98, 24.48], [3.98, 3.98, 24.48], [2.66, -0.0, 24.81], [5.38, 2.51, 26.51], [2.69, 15.91, 26.52], [-0.11, 2.55, 28.24], [4.12, 1.18, 28.63], [1.62, 1.56, 28.53], [1.27, 4.07, 28.68], [3.9, 3.83, 28.24], [2.27, 0.03, 29.24], [0.89, 0.08, 30.4], [5.3, 7.95, 6.7], [0.01, 7.96, 8.39], [3.95, 6.6, 8.67], [1.35, 6.6, 8.66], [1.35, 9.31, 8.65], [3.94, 9.3, 8.65], [2.66, 5.3, 9.08], [5.3, 7.96, 10.71], [2.65, 5.3, 10.8], [0.0, 7.95, 12.47], [3.98, 6.63, 12.72], [1.33, 6.63, 12.72], [1.33, 9.28, 12.72], [3.98, 9.28, 12.72], [2.65, 5.3, 12.98], [0.0, 7.95, 14.63], [2.65, 5.3, 14.73], [0.0, 7.95, 16.39], [3.98, 6.63, 16.64], [1.33, 6.63, 16.64], [1.33, 9.28, 16.64], [3.98, 9.28, 16.64], [2.65, 5.3, 16.9], [0.0, 7.95, 18.55], [2.65, 5.3, 18.65], [0.0, 7.95, 20.31], [3.98, 6.63, 20.56], [1.33, 6.63, 20.56], [1.33, 9.28, 20.56], [3.98, 9.28, 20.56], [2.65, 5.3, 20.82], [0.0, 7.95, 22.47], [2.65, 5.3, 22.57], [0.0, 7.95, 24.23], [3.98, 6.63, 24.48], [1.33, 6.63, 24.48], [1.33, 9.28, 24.48], [3.98, 9.28, 24.48], [2.64, 5.3, 24.72], [0.15, 8.08, 26.33], [2.57, 5.29, 26.49], [0.0, 7.93, 28.04], [4.18, 6.53, 28.09], [1.48, 6.74, 28.59], [1.37, 9.27, 28.51], [4.05, 9.16, 28.53], [2.63, 5.26, 28.58], [3.43, 5.35, 30.17], [5.3, 13.26, 6.7], [0.01, 13.26, 8.39], [3.95, 11.9, 8.67], [1.35, 11.9, 8.66], [1.35, 14.61, 8.65], [3.94, 14.6, 8.65], [2.66, 10.61, 9.08], [5.3, 13.26, 10.71], [2.65, 10.6, 10.8], [0.0, 13.26, 12.47], [3.98, 11.93, 12.72], [1.33, 11.93, 12.72], [1.33, 14.58, 12.72], [3.98, 14.58, 12.72], [2.65, 10.6, 12.98], [0.0, 13.26, 14.63], [2.65, 10.6, 14.73], [0.0, 13.26, 16.39], [3.98, 11.93, 16.64], [1.33, 11.93, 16.64], [1.33, 14.58, 16.64], [3.98, 14.58, 16.64], [2.65, 10.6, 16.9], [0.0, 13.26, 18.55], [2.65, 10.6, 18.65], [0.0, 13.26, 20.31], [3.98, 11.93, 20.56], [1.33, 11.93, 20.56], [1.33, 14.58, 20.56], [3.98, 14.58, 20.56], [2.65, 10.6, 20.82], [0.0, 13.26, 22.47], [2.65, 10.6, 22.57], [0.0, 13.26, 24.23], [3.98, 11.93, 24.48], [1.33, 11.93, 24.48], [1.33, 14.58, 24.48], [3.98, 14.58, 24.48], [2.65, 10.6, 24.75], [5.16, 13.37, 26.46], [2.69, 10.57, 26.51], [-0.05, 13.27, 28.18], [4.18, 11.78, 28.51], [1.46, 11.97, 28.4], [1.44, 14.53, 28.42], [4.05, 14.4, 28.85], [2.63, 10.6, 28.7], [2.52, 10.69, 30.45], [0.73, 15.83, 43.83], [2.08, 0.94, 42.93], [1.98, 14.96, 42.09], [1.07, 1.73, 41.56], [4.8, 0.89, 40.7], [3.23, 15.95, 39.83], [0.58, 15.95, 39.33], [2.14, 0.89, 38.47], [1.92, 15.02, 37.58], [1.04, 1.76, 37.14], [4.78, 0.9, 36.24], [3.22, 15.97, 35.35], [0.57, 15.98, 34.86], [2.16, 0.9, 33.96], [1.94, 14.99, 33.15], [1.12, 1.77, 32.59], [4.92, 0.91, 31.7], [3.31, 15.9, 30.83], [2.5, 2.58, 43.83], [3.85, 3.59, 42.93], [3.74, 1.7, 42.09], [2.84, 4.38, 41.56], [1.26, 3.54, 40.7], [4.99, 2.69, 39.83], [2.34, 2.7, 39.33], [3.91, 3.54, 38.47], [3.69, 1.76, 37.58], [2.8, 4.41, 37.14], [1.24, 3.55, 36.25], [4.98, 2.7, 35.37], [2.32, 2.69, 34.86], [3.9, 3.5, 33.99], [3.77, 1.71, 33.05], [2.8, 4.36, 32.62], [1.13, 3.69, 31.81], [-0.04, 2.65, 30.67], [0.73, 7.88, 43.83], [2.08, 8.89, 42.93], [1.98, 7.01, 42.09], [1.07, 9.68, 41.56], [4.8, 8.84, 40.7], [3.23, 8.0, 39.83], [0.58, 8.0, 39.33], [2.14, 8.85, 38.47], [1.92, 7.06, 37.58], [1.04, 9.71, 37.14], [4.78, 8.86, 36.28], [3.21, 8.01, 35.43], [0.55, 8.0, 34.93], [2.13, 8.84, 34.09], [1.94, 7.05, 33.28], [1.06, 9.61, 32.71], [4.69, 8.9, 31.88], [3.3, 7.96, 31.01], [4.27, 5.23, 43.83], [0.31, 6.24, 42.93], [0.21, 4.36, 42.09], [4.6, 7.03, 41.56], [3.03, 6.19, 40.7], [1.46, 5.35, 39.83], [4.11, 5.35, 39.33], [0.37, 6.19, 38.47], [0.15, 4.41, 37.58], [4.57, 7.06, 37.14], [3.01, 6.2, 36.26], [1.43, 5.35, 35.4], [4.07, 5.34, 34.89], [0.34, 6.21, 34.06], [0.13, 4.39, 33.21], [4.59, 7.01, 32.68], [2.9, 6.26, 31.85], [1.22, 5.52, 31.24], [2.5, 10.53, 43.83], [3.85, 11.54, 42.93], [3.74, 9.66, 42.09], [2.84, 12.33, 41.56], [1.26, 11.49, 40.7], [4.99, 10.65, 39.83], [2.34, 10.65, 39.33], [3.91, 11.5, 38.47], [3.69, 9.72, 37.58], [2.8, 12.36, 37.14], [1.25, 11.52, 36.26], [4.99, 10.66, 35.41], [2.33, 10.68, 34.92], [3.93, 11.51, 34.06], [3.69, 9.7, 33.25], [2.84, 12.31, 32.69], [1.25, 11.48, 31.83], [5.14, 10.5, 31.0], [4.27, 13.18, 43.83], [0.31, 14.2, 42.93], [0.21, 12.31, 42.09], [4.6, 14.98, 41.56], [3.03, 14.14, 40.7], [1.46, 13.3, 39.83], [4.11, 13.3, 39.33], [0.37, 14.15, 38.47], [0.15, 12.37, 37.58], [4.57, 15.01, 37.14], [3.01, 14.17, 36.25], [1.45, 13.32, 35.38], [4.1, 13.33, 34.89], [0.37, 14.16, 34.0], [0.19, 12.34, 33.18], [4.62, 14.96, 32.59], [2.96, 14.12, 31.85], [1.5, 13.18, 30.95]], "largest_force_eV_per_A": 0.076}, "notes_on_the_results": {"warnings": ["Alone, the slab of WO₃ carries a field, by which its bare levels were moved 0.14 eV.", "WO₃'s bare levels, and so the dipole, are those of its partly filled plane, and may be far from a real surface's. So may the line-up, where the crystals hardly bond.", "The Fermi level has reached r²SCAN's own conduction band, whose carriers hold it back, so the barriers are less sure. The edges are read just behind the relaxed atoms.", "A negative barrier's size isn't reliable, since the edges were corrected after the charge had settled, and the k-mesh misses the band's extremum. It means that there is little or no barrier, and that the other is about the gap.", "The joined cell has rearranged, moving an atom of O in WO₃ by 1.8 Å, and another search could end elsewhere."]}, "run_times": ["structure search with the learned potential PET-MAD and D3 (252 atoms): 867 s on 16 vCPUs (AMD EPYC).", "r²SCAN+rVV10 potentials and edges of a bulk crystal in our DFT code (8 atoms): 8 s on 16 vCPUs (Intel Xeon).", "HSE06 band edges of a bulk crystal in our DFT code (8 atoms): 5 s on 16 vCPUs (AMD EPYC).", "r²SCAN+rVV10 relaxation of a slab in our DFT code, 4 runs (108 to 252 atoms): 127 to 3,776 s each on 16 vCPUs (AMD EPYC).", "r²SCAN+rVV10 single point of a slab in our DFT code (252 atoms): 270 s on 60 vCPUs (AMD EPYC).", "r²SCAN+rVV10 single point of a slab in our DFT code, 2 runs (108 to 144 atoms): 62 to 139 s each on 16 vCPUs (AMD EPYC)."]}